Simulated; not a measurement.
{"formula": "CaLaPdSi3", "space_group": "Fmmm", "property": "plasma frequency and Fermi velocity", "method": {"name": "r²SCAN", "program": "The DFT code and BoltzTraP2 26.3.1", "known_error": "In our tests on 28 metals, its plasma frequencies missed the measured ones by 13% in the median and were mostly too high, most of all in the magnets Fe and FeSn, at 1.7 and 2.6 times the measured."}, "notes": ["BoltzTraP2 interpolated the bands from 6906 irreducible k-points. The sums over the Fermi surface are at 300 K, without spin–orbit coupling. The plasma frequency is Drude's, unscreened. All electrons are taken to have one mean free path λ, which isn't calculated. Correlations that make electrons heavier are left out."], "values": {"plasma_frequency_eV": 1.88, "rms_fermi_velocity_1e5_m_per_s": 3.84, "resistivity_times_mean_free_path_1e-16_ohm_m2": 58.6, "lowest_plasma_frequency_eV": 1.58, "highest_plasma_frequency_eV": 2.33, "resistivity_times_mean_free_path_along_best_axis_1e-16_ohm_m2": 41.0, "resistivity_times_mean_free_path_along_worst_axis_1e-16_ohm_m2": 85.1}, "structure": {"cell": {"a": 8.304, "b": 8.713, "c": 14.234}, "sites": [["Ca", "8f", 0.25, 0.25, 0.25], ["La", "8h", 0, 0.2529, 0], ["Pd", "8i", 0, 0, 0.1659], ["Si", "8i", 0, 0, 0.3332], ["Si", "16n", 0.247, 0, 0.4162]], "relaxed_in": "r²SCAN", "starting_structure": "a guess, made by putting other elements into another crystal's structure, and relaxing or resizing it with learned potentials"}, "ground_state": {"method": "r²SCAN", "program": "dft", "energy_above_hull_meV_per_atom": 0, "magnetic_order": "none"}, "notes_on_the_results": {"notes": ["The plasma frequency is 2.33 eV along a, 1.64 along c and 1.58 along b, with a root mean square of 1.88. On their own k-mesh, these sums have 0.20 states per eV and atom at the Fermi level.", "The resistivity times λ is 41.0 × 10⁻¹⁶ Ω m² along a, 66.5 along c and 85.1 along b, with a harmonic mean of 58.6."]}, "run_times": {"this_property": ["r²SCAN single point with band energies, 16 runs (12 atoms, 192 k-points): from 14 s (bands at 62 k-points) to 60 s (bands at 1,381 k-points) on 16 vCPUs, summing to 10 min.", "BoltzTraP2, band interpolation and Boltzmann transport, 5 runs (12 atoms, 5 bands): from 3 s (62 irreducible k-points) to 33 s (2,533 irreducible k-points) on 4 vCPUs (Intel Xeon), summing to 47 s.", "BoltzTraP2, band interpolation and Boltzmann transport (12 atoms, 5 bands, 6,906 irreducible k-points): 2.8 min on 32 vCPUs (AMD EPYC).", "Together these used 4.2 vCPU-hours."]}}